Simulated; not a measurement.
{"formula": "FrCuS", "space_group": "Cmcm", "property": "orbital make-up of the electronic states", "method": {"name": "r²SCAN+rVV10, with Löwdin's projections of the states", "program": "our DFT code", "known_error": "In our tests on 61 crystals, our DFT code and VASP agreed within 0.05 eV on a centre and 1 point on a share nine times in ten, but another choice of orbitals often changes a share by 10 to 60% of itself, and typically moves a centre by 0.1 eV, or by 0.3 for an early metal's d and 0.7 for a metal's p."}, "notes": ["Our DFT code projects the states on free atoms' orbitals, made orthogonal by Löwdin's method, and our own script averages over energy, so counts and shares are approximate.", "A shell's centre is the mean energy of the middle 80% of its filled states, over all its element's atoms, and its marks are the means around their 10% and 90% points. Its count includes its share of the bonds, so a formally empty shell has one too.", "Energies are from the valence-band top, and states are counted down to −12 eV, or −17 for S 3p. A shell may have gaps between its marks, so its centre is a mean and needn't be a level. Weight in a distant band can pull a mark far out, and the centre too.", "The shares of the highest filled and the lowest empty state are means over any states that are degenerate with them. Those within 0.3 eV can differ, since a flatter band nearby can outweigh that state.", "The values leave out spin–orbit coupling.", "The remaining notes are on the crystal's structure and ground state.", "Nearly all the compounds of Fr from which the hull is built are copies of like elements' compounds, so a missing competing phase is likelier than usual.", "r²SCAN+rVV10 puts Cu's and Ag's filled d levels too high, so such a compound's gap is typically 0.6 to 1.1 eV too narrow, and can close."], "caution": "Some of these results are doubtful; see the notes after them.", "structure": {"cell": {"a": 5.359, "b": 14.984, "c": 5.078}, "sites": [["Fr", "4c", 0, 0.3522, 0.25], ["Cu", "4a", 0, 0, 0], ["S", "4c", 0, 0.1152, 0.25]], "relaxed_in": "r²SCAN+rVV10", "starting_structure": "a guess, made by putting other elements into another crystal's structure, with its cell estimated from like compounds, by learned potentials and a fit to DFT's volumes"}, "values": {"filled_shells": {"Cu 3d": {"electrons_per_atom": 9.7, "centre_eV": -2.16, "lower_mark_eV": -3.7, "upper_mark_eV": -1.1}, "S 3p": {"electrons_per_atom": 5.1, "centre_eV": -2.73, "lower_mark_eV": -4.7, "upper_mark_eV": -0.8}}, "shares_within_0.3_eV_of_the_valence_band_top_percent": {"Cu 3d": 59, "S 3p": 32, "the rest": 9}, "shares_within_0.3_eV_of_the_conduction_band_bottom_percent": {"S 3p": 5, "Cu 3d": 3, "the rest": 92}, "shares_of_the_highest_filled_state_percent": {"Cu 3d": 59, "S 3p": 33, "the rest": 8}, "shares_of_the_lowest_empty_state_percent": {"S 3p": 2, "the rest": 98}}, "ground_state": {"method": "r²SCAN+rVV10", "program": "our DFT code", "energy_above_hull_meV_per_atom": 0, "magnetic_order": "none"}, "notes_on_the_results": {"notes": ["The rest of the states lies in shells that aren't named, such as most elements' outer s, or in no orbital, as between the atoms. At the conduction-band bottom it is so large that the named shells are a poor description. Most metals' empty p shells aren't projected on, so their neighbours' counts and shares take in part of that weight."]}, "run_times": {"this_property": ["Our DFT code, r²SCAN+rVV10 single point with density of states (6 atoms, 5×5×5 k-mesh, 11×11×11 k-mesh for the density of states): 23 s on 16 vCPUs (Intel Xeon)."]}}